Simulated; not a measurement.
{"material": "I4/mmm VNi₃(101) on R-3m AgScO₂(0001)", "family": "metals on semiconductors and insulators", "design": {"substrate": "AgScO2", "film": "VNi3", "fit": 1}, "method": "One abrupt interface between two stoichiometric slabs in vacuum, at 0 K, with the film strained to the substrate. Indices are on the axes of each space group's standard setting. Each crystal was relaxed beforehand in r²SCAN+rVV10 in VASP. The learned potential PET-MAD ranked its faces and endings, and with D3 chose the arrangement, and but for magnetic metals and some other magnets set the film's thinning and inner displacements and each slab's far face, which DFT holds as they are. r²SCAN+rVV10 in our DFT code (PAW, 480 eV, dipole correction) relaxed up to 6 Å on each side of the interface, and the same atoms of each slab alone, for up to three pairs of endings. The values are those of the pair with the highest work of separation less the cost of its two cuts, which is the potential's less what the bare slabs gain in DFT. Band edges are those of the unstrained bulk crystals in HSE06, plus any spin–orbit shift from r²SCAN in VASP, lined up by the atoms' potentials in each slab's middle, and followed to the interface along any field there.", "check_against_measurements": {"summary": "The barriers were compared with published measurements on 249 pairs, whatever face was measured and with a pair's two barriers related by its measured gap, and were 0.45 eV off for electrons and 0.53 for holes (root mean square), with the largest misses on wide gaps. Their differences between two substrates under one metal beat predicting none, though for electrons only narrowly without the gaps of over 5 eV, but those between two metals on one substrate didn't: they were 0.44 eV off against 0.38, though 70% of those measured at 0.2 eV or more had the right sign. The works were compared with those of 62 pairs, mostly from liquid drops on ceramics or glass and then raised by 28% (the median by which the solid metals' calculated surface energies exceed their liquids' measured surface tensions), and were 0.76 J/m² too high on average, most of all on nitrides, SiC and diamond, and their differences were worse than predicting none (1.04 against 0.54 J/m²). The dipole is unchecked. Where two metals' barriers were calculated to differ by 0.65 eV or more, the measured difference was typically a third of that, so a ranking of metals is the calculation's, and may not hold in real contacts. The 25 electron barriers that were calculated at 0.6 eV or less, with 1.5 eV or more for holes, were 0.5 eV too low on average. About a fifth of the library was added after this comparison: most of its magnets, ordered alloys and semimetals, every crystal of over 24 atoms, and those with Pr, Nd or a noble gas. Eleven electron barriers with those metals, seven of them Cr's, were then 0.77 eV off, or 0.43 without Cr on BN, which was 2.2 eV too low. Three more were stopped unfinished.", "properties": {"electron barrier": {"bar": "missed, with an error in a change of substrate of 0.63 eV, against a bar of 0.40 and 1.31 for predicting no change", "least_change_taken_as_resolved": "0.65 eV"}, "hole barrier": {"bar": "missed, with an error in a change of substrate of 0.80 eV, against a bar of 0.40 and 1.71 for predicting no change", "least_change_taken_as_resolved": "0.8 eV"}}, "failed": {"a barrier's change between two metals on one substrate": "an error of 0.44 eV, against a bar of 0.40 and 0.38 for predicting no change", "work of separation": "an error in a change of 1.04 J/m², against a bar of 0.45 and 0.54 for predicting no change"}}, "known_limit": "Against measurements of liquid metals on crystals with a gap, this method's works of separation did worse than predicting no change. They are those of ideal, clean faces, and can be many times the measured ones, above all on diamond, SiC and nitrides. Our DFT code often warns that a k-mesh, which is shifted off Γ, lacks the crystal's symmetry. For 107 bulk crystals with that warning, the HSE06 gaps were within 0.1 eV of VASP's. Its effect on the slabs is untested.", "warnings": ["Nothing tests how far the two crystals would react in time, or whether this interface could be grown. Other faces, endings or oxygen contents can give very different values."], "caution": "Some of these results are doubtful; see the notes after them.", "substrate": {"formula": "AgScO2", "space_group": "R-3m", "lattice_lengths_A": [3.199, 3.199, 18.572], "face": "(0001)", "cells_in_the_ending": 2, "outer_planes_before_relaxing": "Ag, O₂ at 2.1 Å", "on_the_relaxed_bare_face": "each element's outermost atom lies at a depth of 0.0 Å for Ag, 1.4 Å for O and 2.4 Å for Sc", "hse06_gap_eV": 3.52, "r2scan_rvv10_gap_without_spin_orbit_coupling_eV": 2.52, "spin_orbit_coupling_included": true, "bare_ionisation_energy_eV": 4.57, "bare_electron_affinity_eV": 1.04}, "film": {"formula": "VNi3", "space_group": "I4/mmm", "lattice_lengths_A": [3.484, 3.484, 7.109], "face": "(101)", "cells_in_the_ending": 1, "outer_planes_before_relaxing": "V, Ni at 0.8 Å, Ni at 1.6 Å, Ni at 2.3 Å", "on_the_relaxed_bare_face": "each element's outermost atom lies at a depth of 0.0 Å for V and 0.6 Å for Ni", "note": "The lattice lengths are the unstrained crystal's, and the bare levels the strained film's.", "bare_work_function_eV": 3.59}, "fit": "4 cells of VNi₃(101) on 6 of AgScO₂(0001), with [13-1] along [1-210], in 53.2 Å² and 136 atoms; the film is strained by +0.4% and −4.0% in the plane and +1.5% along its normal", "values": {"electron_barrier_eV": 0.23, "hole_barrier_eV": 3.29, "work_of_separation_J_per_m2": 3.43, "shortest_distance_across_A": 1.88, "interface_dipole_eV": 2.31}, "standard_errors": {"electron_barrier_eV": 0.14, "hole_barrier_eV": 0.14, "interface_dipole_eV": 0.14}, "definitions": {"electron_barrier_eV": "The substrate's conduction edge less the Fermi level.", "hole_barrier_eV": "The Fermi level less the substrate's valence edge.", "work_of_separation_J_per_m2": "The energy to part the interface into two relaxed slabs, with the film still strained.", "shortest_distance_across_A": "The shortest distance between an atom of the substrate and one of the film.", "interface_dipole_eV": "How far joining raises the film's levels against the substrate's, from where a common vacuum level puts them.", "standard_errors": "Rough allowances for tied endings, a field in a slab, charge in r²SCAN's bands or a semimetal's gap on the k-mesh. They aren't statistical, and leave out the method's own error."}, "search": ["the learned potential PET-MAD, with D3's dispersion, relaxed 48 placings of 3 pairs of endings, and has a work of separation of 3.75 J/m² for this one", "AgScO₂(0001) is made neutral by a partly filled outer plane, and ends, before relaxing and in 2 cells of its face, in Ag, O₂ at 2.1 Å", "VNi₃ ends, before relaxing and in one cell of its face, in V, Ni at 0.8 Å, Ni at 1.6 Å, Ni at 2.3 Å"], "other_endings": ["in the same DFT with VNi₃ ending in Ni, Ni at 0.8 Å, V at 1.6 Å, Ni at 2.3 Å, which ranks 0.25 J/m² behind: electron barrier 1.40 eV, hole barrier 2.12 eV, dipole +2.21 eV and work of separation 3.11 J/m², with a bare work function of 4.66 eV for VNi₃ and Ni–O nearest across (its joined cell's furthest atom, of Ni, moved 2.48 Å; less sure, for a field in a slab, states deep in a bare slab's gap, a rearranged joined cell and a rearranged bare slab)", "in the same DFT with VNi₃ ending in Ni, V at 0.8 Å, Ni at 1.6 Å, Ni at 2.3 Å, which ranks 0.30 J/m² behind: electron barrier 1.60 eV, hole barrier 1.92 eV, dipole +2.16 eV and work of separation 3.05 J/m², with a bare work function of 4.80 eV for VNi₃ and Ni–O nearest across (its joined cell's furthest atom, of Ag, moved 2.91 Å; less sure, for a field in a slab, states deep in a bare slab's gap, a rearranged joined cell and a rearranged bare slab)"], "bonding": "shortest distance across 1.88 Å (V–O, the film's atom first); contacts within 1.17 times their covalent radii and 0.7 Å of both atoms' shortest: V–O 5.6 per nm² at 1.88–1.95 Å, Ni–Ag 18.8 per nm² at 2.45–2.87 Å, V–Ag 5.6 per nm² at 2.55–2.80 Å", "structure": {"cell_A": [[-6.399, 0.0, 0.0], [-1.6, -8.312, 0.0], [0.0, 0.0, 43.2]], "symbols": "Ag O O Sc Sc O O Ag Ag O O Sc Sc O O Ag Ag O O Sc Sc O O Ag Ag O O Sc Sc O O Ag Ag O O Sc Sc O O Ag Ag O O Sc Sc O O Ag Ag O O Sc Sc O O Ag Ag O O Sc Sc O O Ag Ag O O Sc Sc O O Ag Ni Ni Ni V Ni Ni Ni V Ni Ni Ni V Ni Ni Ni V Ni Ni Ni V Ni Ni Ni V Ni Ni Ni V Ni Ni Ni V Ni Ni Ni V Ni Ni Ni V Ni Ni Ni V Ni Ni Ni V Ni Ni Ni V Ni Ni Ni V Ni Ni Ni V Ni Ni Ni V", "substrate_atoms": 72, "positions_from_the_learned_potential_A": [[-1.5, -6.4, 6.54], [-6.41, -5.54, 8.01], [-4.79, -2.76, 7.93], [-4.82, -4.62, 8.95], [-1.58, -4.6, 9.07], [-1.63, -6.48, 10.04], [-6.38, -3.68, 10.02], [-6.4, -3.69, 12.09], [-1.6, -6.47, 12.09], [-6.4, -3.69, 14.15], [-1.6, -6.47, 14.15], [-4.8, -2.77, 15.18], [-6.4, -5.54, 15.18], [-1.6, -4.62, 16.21], [-4.8, -4.62, 16.21], [-4.8, -4.62, 18.28], [-1.6, -4.62, 18.28], [-4.69, -4.57, 20.41], [-1.67, -4.59, 20.43], [-1.6, -6.46, 21.44], [-6.39, -3.74, 21.33], [-6.33, -5.61, 22.21], [-2.87, -5.32, 22.89], [-5.08, -5.65, 23.97], [-4.7, -0.86, 6.54], [-3.21, -0.0, 8.01], [-3.19, -5.53, 7.93], [-3.22, -7.39, 8.95], [-6.38, -7.37, 9.07], [-4.83, -0.94, 10.04], [-4.78, -6.45, 10.02], [-4.8, -6.47, 12.09], [-4.8, -0.92, 12.09], [-4.8, -6.47, 14.15], [-4.8, -0.92, 14.15], [-3.2, -5.54, 15.18], [-3.2, -0.0, 15.18], [-6.4, -7.39, 16.21], [-3.2, -7.39, 16.21], [-3.2, -7.39, 18.28], [-6.4, -7.39, 18.28], [-3.16, -7.31, 20.35], [-6.51, -7.45, 20.3], [-4.84, -0.94, 21.38], [-4.92, -6.55, 21.08], [-4.81, -8.27, 22.22], [-0.02, -0.01, 22.3], [-2.51, -7.91, 24.24], [-3.1, -3.63, 6.54], [-1.61, -2.77, 8.01], [-7.98, -8.3, 7.93], [-6.42, -1.85, 8.95], [-3.18, -1.83, 9.07], [-3.23, -3.71, 10.04], [-1.58, -0.91, 10.02], [-1.6, -0.92, 12.09], [-3.2, -3.69, 12.09], [-1.6, -0.92, 14.15], [-3.2, -3.69, 14.15], [-6.4, -0.0, 15.18], [-1.6, -2.77, 15.18], [-3.2, -1.85, 16.21], [-6.4, -1.85, 16.21], [-6.4, -1.85, 18.28], [-3.2, -1.85, 18.28], [-6.39, -1.91, 20.36], [-3.23, -1.94, 20.42], [-3.18, -3.68, 21.5], [-1.6, -0.88, 21.26], [-1.52, -2.69, 22.5], [-4.9, -2.82, 22.67], [-3.39, -0.87, 24.22], [-4.89, -8.29, 36.66], [-3.57, -6.4, 36.03], [-5.83, -6.59, 35.22], [-4.53, -4.73, 34.51], [-4.0, -7.02, 33.64], [-6.28, -7.22, 32.88], [-4.97, -5.36, 32.08], [-4.45, -7.64, 31.32], [-3.14, -5.78, 30.52], [-5.42, -5.98, 29.75], [-4.9, -8.26, 28.96], [-3.6, -6.39, 28.19], [-5.88, -6.55, 27.42], [-4.52, -4.73, 26.39], [-4.1, -7.02, 25.88], [-1.22, -2.78, 24.32], [-4.09, -4.13, 36.66], [-2.77, -2.24, 36.03], [-5.03, -2.44, 35.22], [-3.73, -0.58, 34.51], [-3.2, -2.86, 33.64], [-5.48, -3.07, 32.88], [-4.17, -1.2, 32.08], [-3.65, -3.49, 31.32], [-2.34, -1.63, 30.52], [-4.61, -1.84, 29.72], [-4.11, -4.13, 28.92], [-2.75, -2.26, 28.17], [-5.03, -2.52, 27.36], [-3.73, -0.6, 26.66], [-3.17, -2.88, 25.77], [-2.6, -5.06, 24.75], [-0.49, -2.06, 36.66], [-5.57, -0.16, 36.03], [-1.43, -0.36, 35.22], [-1.73, -6.81, 34.51], [-6.0, -0.79, 33.64], [-1.88, -0.99, 32.88], [-2.17, -7.43, 32.08], [-6.45, -1.41, 31.32], [-6.73, -7.86, 30.52], [-2.62, -8.07, 29.72], [-0.48, -2.03, 28.98], [-5.58, -0.21, 28.12], [-1.43, -0.37, 27.34], [-1.81, -6.73, 26.52], [-5.91, -1.02, 25.69], [-5.3, -2.98, 24.56], [-1.29, -6.21, 36.66], [-6.37, -4.32, 36.03], [-2.23, -4.52, 35.22], [-0.93, -2.66, 34.51], [-6.8, -4.94, 33.64], [-2.68, -5.14, 32.88], [-1.37, -3.28, 32.08], [-7.25, -5.56, 31.32], [-5.93, -3.71, 30.52], [-1.82, -3.92, 29.73], [-1.32, -6.2, 28.94], [-6.4, -4.31, 28.14], [-2.28, -4.53, 27.35], [-0.93, -2.65, 26.66], [-6.85, -4.83, 25.66], [-6.45, -7.28, 25.36]], "relaxed_positions_A": [[-1.5, -6.4, 6.54], [-6.41, -5.54, 8.01], [-4.79, -2.76, 7.93], [-4.82, -4.62, 8.95], [-1.58, -4.6, 9.07], [-1.63, -6.48, 10.04], [-6.38, -3.68, 10.02], [-6.4, -3.69, 12.09], [-1.6, -6.47, 12.09], [-6.4, -3.69, 14.15], [-1.6, -6.47, 14.15], [-4.8, -2.77, 15.18], [-6.4, -5.54, 15.18], [-1.6, -4.62, 16.21], [-4.8, -4.62, 16.21], [-4.8, -4.62, 18.28], [-1.6, -4.62, 18.28], [-4.69, -4.57, 20.4], [-1.66, -4.59, 20.41], [-1.61, -6.45, 21.47], [-6.39, -3.74, 21.35], [-6.33, -5.61, 22.2], [-2.86, -5.31, 22.86], [-5.08, -5.64, 23.97], [-4.7, -0.86, 6.54], [-3.21, -0.0, 8.01], [-3.19, -5.53, 7.93], [-3.22, -7.39, 8.95], [-6.38, -7.37, 9.07], [-4.83, -0.94, 10.04], [-4.78, -6.45, 10.02], [-4.8, -6.47, 12.09], [-4.8, -0.92, 12.09], [-4.8, -6.47, 14.15], [-4.8, -0.92, 14.15], [-3.2, -5.54, 15.18], [-3.2, 0.0, 15.18], [-6.4, -7.39, 16.21], [-3.2, -7.39, 16.21], [-3.2, -7.39, 18.28], [-6.4, -7.39, 18.28], [-3.16, -7.31, 20.33], [-6.51, -7.46, 20.29], [-4.84, -0.95, 21.41], [-4.93, -6.55, 21.07], [-4.81, -8.27, 22.19], [-0.03, -0.01, 22.28], [-2.52, -7.93, 24.25], [-3.1, -3.63, 6.54], [-1.61, -2.77, 8.01], [-7.98, -8.3, 7.93], [-6.42, -1.85, 8.95], [-3.18, -1.83, 9.07], [-3.23, -3.71, 10.04], [-1.58, -0.91, 10.02], [-1.6, -0.92, 12.09], [-3.2, -3.69, 12.09], [-1.6, -0.92, 14.15], [-3.2, -3.69, 14.15], [-6.4, 0.0, 15.18], [-1.6, -2.77, 15.18], [-3.2, -1.85, 16.21], [-6.4, -1.85, 16.21], [-6.4, -1.85, 18.28], [-3.2, -1.85, 18.28], [-6.38, -1.91, 20.34], [-3.23, -1.93, 20.39], [-3.18, -3.67, 21.51], [-1.6, -0.89, 21.26], [-1.51, -2.69, 22.49], [-4.9, -2.83, 22.64], [-3.41, -0.84, 24.22], [-4.9, -8.31, 36.7], [-3.57, -6.41, 36.06], [-5.84, -6.61, 35.26], [-4.53, -4.75, 34.54], [-4.01, -7.04, 33.68], [-6.29, -7.24, 32.91], [-4.97, -5.37, 32.12], [-4.46, -7.66, 31.35], [-3.14, -5.8, 30.56], [-5.43, -5.99, 29.78], [-4.9, -8.27, 28.98], [-3.6, -6.38, 28.2], [-5.88, -6.56, 27.45], [-4.56, -4.73, 26.4], [-4.11, -7.03, 25.89], [-1.2, -2.66, 24.34], [-4.1, -4.15, 36.7], [-2.78, -2.26, 36.06], [-5.04, -2.45, 35.26], [-3.73, -0.59, 34.54], [-3.21, -2.88, 33.68], [-5.49, -3.08, 32.91], [-4.17, -1.21, 32.12], [-3.66, -3.5, 31.35], [-2.34, -1.64, 30.56], [-4.61, -1.85, 29.75], [-4.12, -4.14, 28.94], [-2.75, -2.26, 28.19], [-5.01, -2.52, 27.36], [-3.7, -0.62, 26.68], [-3.15, -2.92, 25.74], [-2.62, -5.06, 24.75], [-0.5, -2.07, 36.7], [-5.57, -0.18, 36.06], [-1.44, -0.37, 35.26], [-1.74, -6.83, 34.54], [-6.01, -0.8, 33.68], [-1.89, -1.0, 32.91], [-2.17, -7.45, 32.12], [-6.46, -1.42, 31.35], [-6.74, -7.88, 30.56], [-2.62, -8.08, 29.75], [-0.48, -2.04, 28.99], [-5.57, -0.22, 28.13], [-1.4, -0.36, 27.36], [-1.82, -6.71, 26.54], [-5.88, -1.03, 25.68], [-5.28, -2.97, 24.56], [-1.3, -6.23, 36.7], [-6.37, -4.34, 36.06], [-2.24, -4.53, 35.26], [-0.94, -2.67, 34.54], [-6.81, -4.96, 33.68], [-2.69, -5.16, 32.91], [-1.37, -3.29, 32.12], [-7.26, -5.58, 31.35], [-5.94, -3.72, 30.56], [-1.82, -3.92, 29.75], [-1.32, -6.21, 28.97], [-6.39, -4.32, 28.15], [-2.29, -4.52, 27.36], [-0.92, -2.65, 26.67], [-6.91, -4.82, 25.64], [-6.45, -7.25, 25.4]], "largest_force_eV_per_A": 0.048}, "notes_on_the_results": {"warnings": ["The slab of AgScO₂ carries a field, by which its levels are put 0.90 eV lower at the interface than in its middle. The values are less sure for that.", "Alone, the slab of AgScO₂ has states deep in its gap, as a face that isn't fully reconstructed does. Its bare levels, the dipole and the work may therefore be far from a real surface's, and so may the line-up where the crystals hardly bond.", "The joined cell has rearranged, moving an atom of Ag in AgScO₂ by 2.7 Å and an atom of V in VNi₃ by 1.9 Å, and another search could end elsewhere.", "Alone, the slab of AgScO₂ has rearranged, moving an atom of Ag by 1.8 Å. Its bare levels are that slab's, and the work is measured against it."]}, "run_times": ["structure search with the learned potential PET-MAD and D3 (136 atoms): 763 s on 16 vCPUs (AMD EPYC).", "r²SCAN+rVV10 potentials and edges of a bulk crystal in our DFT code (4 atoms): 5 s on 16 vCPUs (AMD EPYC).", "HSE06 band edges of a bulk crystal in our DFT code (4 atoms): 9 s on 16 vCPUs (AMD EPYC).", "r²SCAN+rVV10 relaxation of a slab in our DFT code, 7 runs (64 to 136 atoms): 84 to 802 s each on 16 vCPUs (AMD EPYC, Intel Xeon).", "r²SCAN+rVV10 single point of a slab in our DFT code, 7 runs (64 to 136 atoms): 88 to 492 s each on 16 vCPUs (AMD EPYC)."]}